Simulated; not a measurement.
{"formula": "CsPO2Cl2", "space_group": "Pnma", "property": "effective masses", "method": {"name": "r²SCAN without spin–orbit coupling or phonons, as the bare bands' conductivity masses, averaged over each edge's carriers at 300 K", "program": "The DFT code and BoltzTraP2 26.3.1", "known_error": "We have no test on bands as narrow as its holes', whose masses depend strongly on the functional, and whose real carriers often hop as small polarons, while in our tests the electrons' masses of 12 semiconductors were 8% off HSE06's."}, "notes": ["A carrier's mass is the harmonic mean over directions.", "The distance to the next band is the least at one k-point, among the states within 0.1 eV of the edge.", "Coordinates of k are in the reciprocal axes of the conventional cell.", "The remaining notes are on the crystal's structure and ground state.", "The gap in r²SCAN is typically 20 to 30% too narrow, by our tests."], "structure": {"cell": {"a": 9.937, "b": 6.622, "c": 8.695}, "sites": [["Cs", "4c", 0.1309, 0.25, 0.1695], ["P", "4c", 0.1026, 0.25, 0.7208], ["O", "8d", 0.1056, 0.0534, 0.8013], ["Cl", "4c", 0.2559, 0.25, 0.5594], ["Cl", "4c", 0.4384, 0.25, 0.9263]], "relaxed_in": "r²SCAN", "starting_structure": "a guess, made by putting other elements into another crystal's structure, and relaxing or resizing it with learned potentials"}, "values": {"electron_mass_mₑ": 0.96, "electron_masses_by_direction_mₑ": {"along a": 0.77, "along c": 0.92, "along b": 1.4}, "electron_density_of_states_mass_mₑ": 0.92, "effective_density_of_conduction_states_at_300_K_per_cm3": 2.2e+19, "conduction_bottom_at": "Γ", "distance_to_the_next_conduction_band_eV": 0.28, "hole_mass_mₑ": 13, "hole_masses_by_direction_mₑ": {"along b": 8.3, "along a": 14, "along c": 24}, "hole_density_of_states_mass_mₑ": 15, "effective_density_of_valence_states_at_300_K_per_cm3": 1.5e+21, "valence_top_at": "near k = (0.39, 0, 0)", "distance_to_the_next_valence_band_eV": 0.0}, "ground_state": {"method": "r²SCAN", "program": "dft", "energy_above_hull_meV_per_atom": 0, "magnetic_order": "none"}, "run_times": {"this_property": ["r²SCAN single point with band energies, 5 runs (24 atoms, 24 k-points): from 11 s (bands at 30 k-points) to 66 s (bands at 320 k-points) on 16 vCPUs, summing to 2.4 min.", "r²SCAN single point with band energies (24 atoms, 24 k-points, bands at 1 k-point): 10 s on 4 vCPUs (AMD EPYC).", "BoltzTraP2, band interpolation and Boltzmann transport (24 atoms, 12 bands, 266 irreducible k-points): 4 s on 4 vCPUs (AMD EPYC).", "Together these used 39 vCPU-minutes."]}}